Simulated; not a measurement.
{"material": "I4₁/amd HfSiO₄(100) on Pnma Ca₂GeO₄(101)", "family": "junctions of semiconductors and insulators", "design": {"substrate": "Ca2GeO4", "film": "HfSiO4", "fit": 1}, "method": "One abrupt interface between two stoichiometric slabs in vacuum, at 0 K, with the film strained to the substrate. Indices are on the axes of each space group's standard setting. Each crystal was relaxed beforehand in r²SCAN+rVV10 in VASP. The learned potential PET-MAD ranked its faces and endings, and with D3 chose the arrangement, and but for magnetic metals and some other magnets set the film's thinning and inner displacements and each slab's far face, which DFT holds as they are. r²SCAN+rVV10 in our DFT code (PAW, 480 eV, dipole correction) relaxed up to 6 Å on each side of the interface, and the same atoms of each slab alone, for up to three pairs of endings. The values are those of the pair with the highest work of separation less the cost of its two cuts, which is the potential's less what the bare slabs gain in DFT. Band edges are those of the unstrained bulk crystals in HSE06, plus any spin–orbit shift from r²SCAN in VASP, lined up by the atoms' potentials in each slab's middle, and followed to the interface along any field there.", "check_against_measurements": {"summary": "The valence offsets were compared with published measurements on 103 pairs, whatever face was measured, and the conduction offsets on 40, many of them derived from measured gaps. They were 0.91 and 0.93 eV off (root mean square). Half of the valence offsets were within 0.38 eV, but 19 missed by over 1 eV, and the worst by 3.9 eV. Sorted afterwards, those with a face that is said to be made neutral by a partly filled plane, or with a warning of a field, did no better than predicting no change, and those with a gap of over 6 eV were about 1.2 eV off. The work and the dipole are unchecked. About a fifth of the library was added after this comparison: most of its magnets, ordered alloys and semimetals, every crystal of over 24 atoms, and those with Pr, Nd or a noble gas.", "properties": {"valence offset": {"bar": "missed, with a mean error in a change of 0.92 eV, against a bar of 0.35 and 1.76 for predicting no change", "least_change_taken_as_resolved": "0.95 eV"}, "conduction offset": {"bar": "missed, with a mean error in a change of 0.70 eV, against a bar of 0.35 and 1.42 for predicting no change", "least_change_taken_as_resolved": "0.95 eV"}}}, "warnings": ["Only those faces of Ca₂GeO₄ that have small cells were tried, so it may have one of lower energy.", "Nothing tests how far the two crystals would react in time, or whether this interface could be grown. Other faces, endings or oxygen contents can give very different values."], "caution": "Some of these results are doubtful; see the notes after them.", "substrate": {"formula": "Ca2GeO4", "space_group": "Pnma", "lattice_lengths_A": [11.354, 6.769, 5.237], "face": "(101)", "cells_in_the_ending": 1, "outer_planes_before_relaxing": "Ca₂, O₃ at 0.6 Å, Ca₂O at 1.3 Å, GeO₂ at 1.6 Å (the cut goes through a plane of Ca₄, and leaves it partly filled, with Ca₂)", "on_the_relaxed_bare_face": "each element's outermost atom lies at a depth of 0.0 Å for Ca, 0.3 Å for O and 1.1 Å for Ge", "hse06_gap_eV": 5.45, "r2scan_rvv10_gap_without_spin_orbit_coupling_eV": 4.23, "spin_orbit_coupling_included": true, "bare_ionisation_energy_eV": 5.49, "bare_electron_affinity_eV": 0.04}, "film": {"formula": "HfSiO4", "space_group": "I4_1/amd", "lattice_lengths_A": [6.557, 6.557, 5.963], "face": "(100)", "cells_in_the_ending": 1, "outer_planes_before_relaxing": "O₂, Hf₂Si₂O₄ at 1.2 Å, O₂ at 2.4 Å", "on_the_relaxed_bare_face": "each element's outermost atom lies at a depth of 0.0 Å for O, 1.0 Å for Si and 1.2 Å for Hf", "note": "The lattice lengths are the unstrained crystal's, and the bare levels the strained film's.", "hse06_gap_eV": 7.29, "r2scan_rvv10_gap_without_spin_orbit_coupling_eV": 6.06, "spin_orbit_coupling_included": true, "bare_ionisation_energy_eV": 8.99, "bare_electron_affinity_eV": 1.7}, "fit": "2 cells of HfSiO₄(100) on 1 of Ca₂GeO₄(101), with [010] along [010], in 84.6 Å² and 256 atoms; the film is strained by +4.9% and +3.2% in the plane and −2.1% along its normal", "values": {"valence_offset_eV": -0.35, "conduction_offset_eV": 1.48, "work_of_separation_J_per_m2": 1.77, "shortest_distance_across_A": 2.01, "interface_dipole_eV": 3.14, "alignment": "straddling (type I), with the lower conduction edge in Ca₂GeO₄ and the higher valence edge in Ca₂GeO₄"}, "standard_errors": {}, "definitions": {"valence_offset_eV": "The film's valence edge less the substrate's.", "conduction_offset_eV": "The film's conduction edge less the substrate's.", "work_of_separation_J_per_m2": "The energy to part the interface into two relaxed slabs, with the film still strained.", "shortest_distance_across_A": "The shortest distance between an atom of the substrate and one of the film.", "interface_dipole_eV": "How far joining raises the film's levels against the substrate's, from where a common vacuum level puts them."}, "search": ["the learned potential PET-MAD, with D3's dispersion, relaxed 32 placings, and has a work of separation of 1.78 J/m² for this one", "Ca₂GeO₄ ends, before relaxing and in one cell of its face, in Ca₂, O₃ at 0.6 Å, Ca₂O at 1.3 Å, GeO₂ at 1.6 Å (the cut goes through a plane of Ca₄, and leaves it partly filled, with Ca₂)", "HfSiO₄ ends, before relaxing and in one cell of its face, in O₂, Hf₂Si₂O₄ at 1.2 Å, O₂ at 2.4 Å"], "other_endings": [], "bonding": "shortest distance across 2.01 Å (Hf–O, the film's atom first); contacts within 1.17 times their covalent radii and 0.7 Å of both atoms' shortest: Hf–O 4.7 per nm² at 2.01–2.20 Å, O–Ca 13.0 per nm² at 2.17–2.77 Å, Si–Ca 3.5 per nm² at 2.83–3.18 Å", "structure": {"cell_A": [[6.769, 0.0, 0.0], [0.0, 12.504, 0.0], [0.0, 0.0, 51.2]], "symbols": "Ca Ca O O O O Ca Ca O O Ge O O Ge Ge O O Ge O O Ca Ca O O O O Ca Ca Ca Ca O O O O Ca Ca O O Ge O O Ge Ge O O Ge O O Ca Ca O O O O Ca Ca Ca Ca O O O O Ca Ca O O Ge O O Ge Ge O O Ge O O Ca Ca O O O O Ca Ca Ca Ca O O O O Ca Ca O O Ge O O Ge Ge O O Ge O O Ca Ca O O O O Ca Ca O O Hf Hf Si Si O O O O O O O O Hf Hf Si Si O O O O O O O O Hf Hf Si Si O O O O O O O O Hf Hf Si Si O O O O O O O O Hf Hf Si Si O O O O O O O O Hf Hf Si Si O O O O O O O O Hf Hf Si Si O O O O O O O O Hf Hf Si Si O O O O O O O O Hf Hf Si Si O O O O O O O O Hf Hf Si Si O O O O O O O O Hf Hf Si Si O O O O O O O O Hf Hf Si Si O O O O O O", "substrate_atoms": 112, "positions_from_the_learned_potential_A": [[0.32, 3.78, 6.87], [6.44, 10.45, 6.87], [3.22, 12.42, 7.18], [0.24, 0.03, 7.15], [1.69, 5.33, 7.23], [5.29, 4.87, 7.63], [5.0, 0.87, 8.08], [5.07, 7.02, 8.26], [5.12, 9.33, 8.21], [1.43, 10.27, 8.07], [1.76, 12.03, 8.01], [3.73, 2.65, 8.82], [6.49, 2.7, 8.69], [1.7, 5.99, 8.82], [5.06, 3.75, 8.99], [3.09, 7.0, 9.24], [0.32, 7.03, 9.22], [5.06, 10.13, 9.76], [5.1, 11.91, 9.73], [1.72, 0.13, 9.7], [1.73, 2.52, 9.97], [1.67, 8.89, 9.93], [1.68, 4.82, 10.17], [5.08, 4.58, 10.54], [3.64, 9.83, 10.76], [6.46, 9.8, 10.8], [0.02, 5.94, 11.34], [0.04, 12.14, 11.29], [3.38, 12.17, 11.3], [3.36, 5.93, 11.35], [3.1, 1.98, 11.9], [0.29, 1.98, 11.88], [1.69, 7.42, 11.99], [5.08, 7.03, 12.46], [5.08, 3.03, 12.6], [5.08, 9.31, 12.68], [5.08, 11.73, 12.87], [1.69, 12.33, 12.9], [1.69, 1.61, 12.9], [3.68, 4.85, 13.44], [6.48, 4.85, 13.44], [1.69, 8.16, 13.56], [5.08, 5.88, 13.82], [3.09, 9.19, 13.94], [0.29, 9.19, 13.94], [5.08, 12.43, 14.47], [5.08, 1.71, 14.48], [1.69, 2.31, 14.51], [1.69, 4.73, 14.7], [1.69, 11.01, 14.78], [1.69, 7.01, 14.92], [5.08, 6.64, 15.39], [3.68, 12.05, 15.5], [6.48, 12.05, 15.5], [0.0, 8.12, 16.07], [0.0, 1.86, 16.07], [3.38, 1.86, 16.07], [3.38, 8.12, 16.07], [3.09, 4.18, 16.64], [0.29, 4.18, 16.64], [1.69, 9.59, 16.74], [5.08, 9.23, 17.22], [5.08, 5.22, 17.36], [5.08, 11.51, 17.43], [5.08, 1.42, 17.63], [1.69, 2.02, 17.66], [1.69, 3.8, 17.66], [3.68, 7.05, 18.2], [6.48, 7.05, 18.2], [1.69, 10.36, 18.31], [5.08, 8.07, 18.58], [3.09, 11.38, 18.69], [0.29, 11.38, 18.69], [5.08, 2.12, 19.23], [5.08, 3.91, 19.23], [1.69, 4.5, 19.26], [1.69, 6.92, 19.46], [1.69, 0.7, 19.53], [1.69, 9.2, 19.67], [5.05, 8.92, 20.1], [3.69, 1.68, 20.22], [6.48, 1.75, 20.25], [0.0, 10.33, 20.85], [6.7, 4.09, 20.88], [3.32, 3.96, 20.88], [3.32, 10.23, 21.0], [3.13, 6.24, 21.21], [0.35, 6.33, 21.21], [1.67, 11.53, 21.86], [5.03, 11.37, 22.25], [5.17, 7.31, 21.76], [5.13, 1.17, 22.06], [4.87, 3.42, 22.61], [1.61, 4.23, 22.45], [1.73, 6.02, 22.3], [3.8, 9.06, 23.17], [6.52, 9.08, 22.78], [1.75, 12.44, 23.39], [5.21, 10.06, 23.41], [3.09, 1.08, 23.25], [0.28, 0.89, 23.54], [4.76, 4.44, 24.06], [5.17, 6.0, 23.47], [1.89, 7.0, 23.66], [1.18, 8.88, 24.5], [1.38, 2.88, 24.34], [2.24, 11.38, 24.86], [5.65, 10.63, 25.03], [3.22, 4.63, 25.03], [6.09, 4.03, 25.13], [4.03, 7.34, 24.68], [4.57, 0.32, 24.8], [5.95, 4.15, 44.33], [2.57, 5.05, 44.33], [2.56, 0.51, 43.15], [5.95, 2.44, 43.15], [5.95, 11.65, 43.3], [2.56, 3.8, 43.3], [4.72, 0.28, 43.31], [3.79, 2.67, 43.31], [0.41, 0.27, 43.31], [1.33, 2.68, 43.31], [2.56, 4.88, 41.98], [5.94, 4.33, 41.98], [2.56, 1.1, 41.16], [5.95, 1.85, 41.16], [5.95, 3.81, 39.97], [2.56, 11.64, 39.97], [2.56, 2.27, 39.98], [5.95, 0.68, 39.98], [1.32, 3.36, 39.98], [0.42, 12.09, 39.97], [3.81, 3.35, 39.98], [4.7, 12.11, 39.98], [5.97, 1.81, 38.78], [2.54, 1.15, 38.77], [5.92, 4.27, 37.95], [2.59, 4.93, 37.95], [2.57, 0.66, 36.76], [5.94, 2.28, 36.76], [5.96, 11.67, 36.76], [2.56, 3.79, 36.76], [4.73, 0.25, 36.76], [3.79, 2.7, 36.76], [0.44, 0.23, 36.76], [1.3, 2.72, 36.76], [2.58, 4.93, 35.56], [5.93, 4.27, 35.56], [2.54, 1.15, 34.74], [5.97, 1.8, 34.74], [5.95, 3.79, 33.55], [2.56, 11.66, 33.55], [2.57, 2.29, 33.55], [5.94, 0.66, 33.55], [1.34, 3.38, 33.55], [0.4, 12.08, 33.55], [3.82, 3.36, 33.55], [4.69, 12.1, 33.55], [5.97, 1.81, 32.35], [2.54, 1.15, 32.35], [5.92, 4.27, 31.53], [2.59, 4.93, 31.53], [2.55, 0.63, 30.34], [5.95, 2.33, 30.37], [5.93, 11.65, 30.33], [2.58, 3.8, 30.31], [4.7, 0.23, 30.32], [3.81, 2.71, 30.32], [0.43, 0.2, 30.35], [1.32, 2.74, 30.34], [2.58, 4.93, 29.1], [5.97, 4.28, 29.13], [2.49, 1.12, 28.33], [6.04, 1.78, 28.41], [5.98, 3.65, 27.1], [2.41, 11.71, 27.01], [2.66, 2.27, 27.18], [5.94, 0.63, 27.25], [1.43, 3.37, 26.96], [0.36, 12.02, 27.17], [3.9, 3.33, 27.29], [4.65, 12.1, 27.11], [5.9, 1.69, 26.04], [2.66, 1.22, 25.95], [5.95, 10.4, 44.33], [2.57, 11.31, 44.33], [2.56, 6.76, 43.15], [5.95, 8.69, 43.15], [5.95, 5.4, 43.3], [2.56, 10.05, 43.3], [4.72, 6.53, 43.31], [3.79, 8.93, 43.31], [0.41, 6.53, 43.31], [1.33, 8.93, 43.31], [2.56, 11.13, 41.98], [5.94, 10.58, 41.98], [2.56, 7.35, 41.16], [5.95, 8.1, 41.16], [5.95, 10.06, 39.97], [2.56, 5.39, 39.97], [2.56, 8.52, 39.98], [5.95, 6.93, 39.98], [1.32, 9.61, 39.98], [0.42, 5.84, 39.97], [3.81, 9.6, 39.98], [4.7, 5.85, 39.98], [5.97, 8.06, 38.78], [2.54, 7.4, 38.77], [5.92, 10.52, 37.95], [2.59, 11.18, 37.95], [2.57, 6.92, 36.76], [5.94, 8.53, 36.76], [5.96, 5.41, 36.76], [2.56, 10.04, 36.76], [4.73, 6.5, 36.76], [3.79, 8.95, 36.76], [0.44, 6.49, 36.76], [1.3, 8.97, 36.76], [2.58, 11.18, 35.56], [5.93, 10.52, 35.56], [2.54, 7.4, 34.74], [5.97, 8.06, 34.74], [5.95, 10.04, 33.55], [2.56, 5.41, 33.55], [2.57, 8.54, 33.55], [5.94, 6.91, 33.55], [1.34, 9.63, 33.55], [0.4, 5.83, 33.55], [3.82, 9.61, 33.55], [4.69, 5.84, 33.55], [5.97, 8.06, 32.35], [2.54, 7.4, 32.35], [5.92, 10.52, 31.53], [2.59, 11.18, 31.53], [2.57, 6.9, 30.36], [5.94, 8.54, 30.33], [5.95, 5.42, 30.32], [2.56, 10.04, 30.32], [4.72, 6.5, 30.33], [3.8, 8.97, 30.35], [0.43, 6.49, 30.34], [1.3, 8.99, 30.35], [2.54, 11.16, 29.1], [5.9, 10.51, 29.12], [2.56, 7.48, 28.44], [5.97, 8.07, 28.28], [5.84, 9.99, 27.08], [2.61, 5.37, 27.02], [2.5, 8.56, 27.24], [6.03, 6.92, 27.07], [1.28, 9.66, 27.01], [0.46, 5.79, 27.1], [3.75, 9.62, 27.05], [4.69, 5.95, 26.98], [6.01, 8.07, 25.88], [2.39, 7.44, 26.09]], "relaxed_positions_A": [[0.32, 3.78, 6.87], [6.44, 10.45, 6.87], [3.22, 12.42, 7.18], [0.24, 0.03, 7.15], [1.69, 5.33, 7.23], [5.29, 4.87, 7.63], [5.0, 0.87, 8.08], [5.07, 7.02, 8.26], [5.12, 9.33, 8.21], [1.43, 10.27, 8.07], [1.76, 12.03, 8.01], [3.73, 2.65, 8.82], [6.49, 2.7, 8.69], [1.7, 5.99, 8.82], [5.06, 3.75, 8.99], [3.09, 7.0, 9.24], [0.32, 7.03, 9.22], [5.06, 10.13, 9.76], [5.1, 11.91, 9.73], [1.72, 0.13, 9.7], [1.73, 2.52, 9.97], [1.67, 8.89, 9.93], [1.68, 4.82, 10.17], [5.08, 4.58, 10.54], [3.64, 9.83, 10.76], [6.46, 9.8, 10.8], [0.02, 5.94, 11.34], [0.04, 12.14, 11.29], [3.38, 12.17, 11.3], [3.36, 5.93, 11.35], [3.1, 1.98, 11.9], [0.29, 1.98, 11.88], [1.69, 7.42, 11.99], [5.08, 7.03, 12.46], [5.08, 3.03, 12.6], [5.08, 9.31, 12.68], [5.08, 11.73, 12.87], [1.69, 12.33, 12.9], [1.69, 1.61, 12.9], [3.68, 4.85, 13.44], [6.48, 4.85, 13.44], [1.69, 8.16, 13.56], [5.08, 5.88, 13.82], [3.09, 9.19, 13.94], [0.29, 9.19, 13.94], [5.08, 12.43, 14.47], [5.08, 1.71, 14.48], [1.69, 2.31, 14.51], [1.69, 4.73, 14.7], [1.69, 11.01, 14.78], [1.69, 7.01, 14.92], [5.08, 6.64, 15.39], [3.68, 12.05, 15.5], [6.48, 12.05, 15.5], [0.0, 8.12, 16.07], [0.0, 1.86, 16.07], [3.38, 1.86, 16.07], [3.38, 8.12, 16.07], [3.09, 4.18, 16.64], [0.29, 4.18, 16.64], [1.69, 9.59, 16.74], [5.08, 9.23, 17.22], [5.08, 5.22, 17.36], [5.08, 11.51, 17.43], [5.08, 1.42, 17.63], [1.69, 2.02, 17.66], [1.69, 3.8, 17.66], [3.68, 7.05, 18.2], [6.48, 7.05, 18.2], [1.69, 10.36, 18.31], [5.08, 8.07, 18.58], [3.09, 11.38, 18.69], [0.29, 11.38, 18.69], [5.08, 2.12, 19.23], [5.08, 3.91, 19.23], [1.69, 4.5, 19.26], [1.69, 6.92, 19.46], [1.69, 0.7, 19.53], [1.69, 9.2, 19.67], [5.05, 8.92, 20.1], [3.69, 1.68, 20.23], [6.48, 1.74, 20.25], [-0.0, 10.34, 20.84], [6.71, 4.09, 20.87], [3.32, 3.96, 20.87], [3.32, 10.23, 21.0], [3.13, 6.24, 21.22], [0.35, 6.32, 21.22], [1.67, 11.52, 21.87], [5.03, 11.37, 22.24], [5.18, 7.3, 21.76], [5.13, 1.17, 22.06], [4.88, 3.43, 22.6], [1.61, 4.22, 22.45], [1.73, 6.01, 22.31], [3.8, 9.06, 23.17], [6.52, 9.08, 22.77], [1.75, 12.42, 23.4], [5.22, 10.06, 23.41], [3.09, 1.07, 23.26], [0.27, 0.87, 23.55], [4.75, 4.44, 24.05], [5.17, 6.01, 23.49], [1.89, 6.99, 23.67], [1.18, 8.88, 24.5], [1.37, 2.86, 24.33], [2.24, 11.37, 24.86], [5.65, 10.63, 25.03], [3.21, 4.62, 25.03], [6.09, 4.03, 25.13], [4.02, 7.34, 24.69], [4.57, 0.3, 24.8], [5.94, 4.15, 44.33], [2.56, 5.05, 44.33], [2.56, 0.5, 43.15], [5.94, 2.44, 43.15], [5.94, 11.65, 43.3], [2.56, 3.8, 43.3], [4.72, 0.28, 43.31], [3.78, 2.67, 43.31], [0.4, 0.27, 43.31], [1.33, 2.68, 43.31], [2.56, 4.88, 41.97], [5.94, 4.32, 41.97], [2.55, 1.1, 41.16], [5.94, 1.85, 41.16], [5.94, 3.81, 39.97], [2.56, 11.64, 39.97], [2.55, 2.27, 39.98], [5.95, 0.68, 39.98], [1.32, 3.36, 39.97], [0.41, 12.09, 39.97], [3.8, 3.35, 39.97], [4.7, 12.1, 39.97], [5.96, 1.8, 38.77], [2.54, 1.14, 38.77], [5.92, 4.27, 37.95], [2.58, 4.93, 37.95], [2.56, 0.66, 36.76], [5.94, 2.28, 36.76], [5.95, 11.66, 36.75], [2.55, 3.79, 36.75], [4.72, 0.25, 36.76], [3.78, 2.7, 36.75], [0.43, 0.23, 36.76], [1.3, 2.72, 36.76], [2.58, 4.93, 35.56], [5.92, 4.27, 35.56], [2.53, 1.14, 34.74], [5.97, 1.8, 34.74], [5.95, 3.79, 33.54], [2.55, 11.66, 33.54], [2.57, 2.29, 33.54], [5.94, 0.66, 33.54], [1.34, 3.38, 33.54], [0.4, 12.08, 33.54], [3.82, 3.36, 33.55], [4.68, 12.09, 33.55], [5.96, 1.8, 32.35], [2.54, 1.14, 32.35], [5.92, 4.27, 31.53], [2.58, 4.93, 31.53], [2.55, 0.62, 30.34], [5.94, 2.33, 30.37], [5.93, 11.65, 30.32], [2.57, 3.8, 30.31], [4.69, 0.23, 30.32], [3.81, 2.71, 30.33], [0.42, 0.19, 30.35], [1.31, 2.74, 30.33], [2.57, 4.93, 29.09], [5.96, 4.28, 29.12], [2.48, 1.12, 28.34], [6.04, 1.77, 28.41], [5.98, 3.64, 27.1], [2.41, 11.71, 27.01], [2.66, 2.27, 27.18], [5.94, 0.63, 27.26], [1.42, 3.36, 26.95], [0.37, 12.03, 27.17], [3.9, 3.32, 27.3], [4.65, 12.09, 27.11], [5.89, 1.69, 26.04], [2.67, 1.21, 25.95], [5.94, 10.4, 44.33], [2.56, 11.3, 44.33], [2.56, 6.76, 43.15], [5.94, 8.69, 43.15], [5.94, 5.4, 43.3], [2.56, 10.05, 43.3], [4.72, 6.53, 43.31], [3.78, 8.92, 43.31], [0.4, 6.52, 43.31], [1.33, 8.93, 43.31], [2.56, 11.13, 41.97], [5.94, 10.58, 41.97], [2.55, 7.35, 41.16], [5.94, 8.1, 41.16], [5.94, 10.06, 39.97], [2.56, 5.39, 39.97], [2.55, 8.52, 39.98], [5.95, 6.93, 39.98], [1.32, 9.61, 39.97], [0.41, 5.84, 39.97], [3.8, 9.6, 39.97], [4.7, 5.85, 39.97], [5.96, 8.06, 38.77], [2.54, 7.4, 38.77], [5.92, 10.52, 37.95], [2.58, 11.18, 37.95], [2.56, 6.91, 36.76], [5.94, 8.53, 36.76], [5.95, 5.41, 36.75], [2.55, 10.04, 36.75], [4.72, 6.5, 36.76], [3.78, 8.95, 36.75], [0.43, 6.48, 36.76], [1.3, 8.97, 36.76], [2.58, 11.18, 35.56], [5.92, 10.52, 35.56], [2.53, 7.4, 34.74], [5.97, 8.05, 34.74], [5.95, 10.04, 33.54], [2.55, 5.41, 33.54], [2.57, 8.54, 33.54], [5.94, 6.91, 33.54], [1.34, 9.63, 33.54], [0.4, 5.83, 33.54], [3.82, 9.61, 33.55], [4.68, 5.84, 33.55], [5.96, 8.06, 32.35], [2.54, 7.4, 32.35], [5.92, 10.52, 31.53], [2.58, 11.18, 31.53], [2.56, 6.89, 30.36], [5.94, 8.54, 30.33], [5.95, 5.41, 30.32], [2.55, 10.04, 30.32], [4.71, 6.5, 30.33], [3.8, 8.98, 30.36], [0.43, 6.48, 30.34], [1.29, 9.0, 30.36], [2.53, 11.15, 29.09], [5.9, 10.51, 29.11], [2.55, 7.5, 28.46], [5.98, 8.06, 28.29], [5.84, 9.99, 27.07], [2.61, 5.36, 27.01], [2.49, 8.56, 27.25], [6.03, 6.91, 27.07], [1.27, 9.66, 27.01], [0.46, 5.79, 27.1], [3.74, 9.61, 27.05], [4.68, 5.96, 26.99], [6.01, 8.06, 25.88], [2.38, 7.43, 26.1]], "largest_force_eV_per_A": 0.053}, "notes_on_the_results": {"warnings": ["Ca₂GeO₄'s bare levels, and so the dipole, are those of its partly filled plane, and may be far from a real surface's. So may the line-up, where the crystals hardly bond.", "In the slab of HfSiO₄, the elements' potentials have shifted from the bulk's by amounts that differ by 0.51 eV, and their mean places its edges.", "The joined cell has rearranged, moving an atom of Ca in Ca₂GeO₄ by 1.5 Å, and another search could end elsewhere."]}, "run_times": ["structure search with the learned potential PET-MAD and D3 (256 atoms): 630 s on 16 vCPUs (Intel Xeon).", "r²SCAN+rVV10 potentials and edges of a bulk crystal in our DFT code, 2 runs (12 to 28 atoms): 7 to 8 s each on 16 vCPUs (AMD EPYC).", "HSE06 band edges of a bulk crystal in our DFT code (28 atoms): 22 s on 60 vCPUs (AMD EPYC).", "HSE06 band edges of a bulk crystal in our DFT code (12 atoms): 29 s on 16 vCPUs (Intel Xeon).", "r²SCAN+rVV10 relaxation of a slab in our DFT code, 3 runs (112 to 256 atoms): 129 to 1,400 s each on 16 vCPUs (AMD EPYC).", "r²SCAN+rVV10 single point of a slab in our DFT code, 3 runs (112 to 256 atoms): 91 to 579 s each on 16 vCPUs (AMD EPYC, Intel Xeon)."]}